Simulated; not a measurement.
{"formula": "Fr2SeBr4", "space_group": "I4/mmm", "property": "effective masses", "method": {"name": "r²SCAN+rVV10 without spin–orbit coupling or phonons, as the bare bands' conductivity masses, averaged over each edge's carriers at 300 K", "program": "The DFT code and BoltzTraP2 26.3.1"}, "notes": ["A carrier's mass is the harmonic mean over directions.", "The distance to the next band is the least at one k-point, among the states within 0.1 eV of the edge.", "Values are capped at 50 mₑ. A heavier mass is only rough, and the interpolation's noise can make it far too light.", "Coordinates of k are in the reciprocal axes of the conventional cell.", "The remaining notes are on the crystal's structure and ground state.", "Nearly all the compounds of Fr from which the hull is built are copies of like elements' compounds, so a missing competing phase is likelier than usual.", "The gap of a halide in r²SCAN+rVV10 is typically 25 to 35% too narrow, by our tests."], "caution": "Some of these results are doubtful; see the notes after them.", "values": {"electron_mass_mₑ": 0.78, "electron_masses_by_direction_mₑ": {"in the ab plane": 0.52, "along c": "over 50"}, "electron_density_of_states_mass_mₑ": 3.8, "effective_density_of_conduction_states_at_300_K_per_cm3": 1.8e+20, "conduction_bottom_at": "near k = (0.5, 0, 0)", "distance_to_the_next_conduction_band_eV": 0.64, "hole_mass_mₑ": 15, "hole_masses_by_direction_mₑ": {"in the ab plane": 10, "along c": "over 50"}, "hole_density_of_states_mass_mₑ": 15, "effective_density_of_valence_states_at_300_K_per_cm3": 1.4e+21, "valence_top_at": "zone-boundary point k = (0.5, 0.5, 0.5)", "distance_to_the_next_valence_band_eV": 0.77}, "structure": {"cell": {"a": 7.776, "c": 10.009}, "sites": [["Fr", "4d", 0, 0.5, 0.25], ["Se", "2a", 0, 0, 0], ["Br", "8h", 0.2384, 0.2384, 0]], "relaxed_in": "r²SCAN+rVV10", "starting_structure": "a guess, made by putting other elements into another crystal's structure, with its cell estimated from like compounds, by learned potentials and a fit to DFT's volumes"}, "ground_state": {"method": "r²SCAN+rVV10", "program": "dft", "energy_above_hull_meV_per_atom": 65, "magnetic_order": "none"}, "notes_on_the_results": {"notes": ["Electrons, whose edge lies at a point near k = (0.5, 0, 0): 0.52 mₑ in the ab plane and 150 along c, with a harmonic mean of 0.78. Their density-of-states mass, with all bands and valleys, is 3.78 mₑ. At the edge's own wavevector, the next band lies 0.86 eV higher. Among the states within 0.1 eV of the edge, that vertical distance falls to about 0.64 eV.", "Holes, whose edge lies at the zone-boundary point k = (0.5, 0.5, 0.5): 10.3 mₑ in the ab plane and 280 along c, with a harmonic mean of 15.1. Their density-of-states mass, with all bands and valleys, is 14.8 mₑ. At the edge's own wavevector, the next band lies 0.84 eV lower. Among the states within 0.1 eV of the edge, that vertical distance falls to about 0.77 eV."], "on_the_method": {"known_error": "We have no test on bands as narrow as its holes', whose masses depend strongly on the functional, and whose real carriers often hop as small polarons, while in our tests the electrons' masses of 12 semiconductors were 8% off HSE06's."}}, "run_times": {"this_property": ["r²SCAN+rVV10 single point with band energies (7 atoms, 3×3×3 k-mesh, bands at 27 k-points): 33 s on 4 vCPUs (Intel Xeon).", "r²SCAN+rVV10 single point with band energies, 5 runs (7 atoms, 3×3×3 k-mesh): from 12 s (bands at 254 k-points) to 32 s (bands at 320 k-points) on 16 vCPUs, summing to 1.9 min.", "BoltzTraP2, band interpolation and Boltzmann transport (7 atoms, 3 bands, 624 irreducible k-points): 9 s on 4 vCPUs (AMD EPYC).", "Together these used 33 vCPU-minutes."]}}